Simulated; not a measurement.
{"material": "P6₃/mmc NiSb(10-11) on Pm-3m BaZrO₃(100)", "family": "metals on semiconductors and insulators", "design": {"substrate": "BaZrO3", "film": "NiSb", "fit": 1}, "method": "One abrupt interface between two stoichiometric slabs in vacuum, at 0 K, with the film strained to the substrate. Indices are on the axes of each space group's standard setting. Each crystal was relaxed beforehand in r²SCAN+rVV10 in VASP. The learned potential PET-MAD ranked its faces and endings, and with D3 chose the arrangement, and but for magnetic metals and some other magnets set the film's thinning and inner displacements and each slab's far face, which DFT holds as they are. r²SCAN+rVV10 in our DFT code (PAW, 480 eV, dipole correction) relaxed up to 6 Å on each side of the interface, and the same atoms of each slab alone, for up to three pairs of endings. The values are those of the pair with the highest work of separation less the cost of its two cuts, which is the potential's less what the bare slabs gain in DFT. Band edges are those of the unstrained bulk crystals in HSE06, plus any spin–orbit shift from r²SCAN in VASP, lined up by the atoms' potentials in each slab's middle, and followed to the interface along any field there.", "check_against_measurements": {"summary": "The barriers were compared with published measurements on 249 pairs, whatever face was measured and with a pair's two barriers related by its measured gap, and were 0.45 eV off for electrons and 0.53 for holes (root mean square), with the largest misses on wide gaps. Their differences between two substrates under one metal beat predicting none, though for electrons only narrowly without the gaps of over 5 eV, but those between two metals on one substrate didn't: they were 0.44 eV off against 0.38, though 70% of those measured at 0.2 eV or more had the right sign. The works were compared with those of 62 pairs, mostly from liquid drops on ceramics or glass and then raised by 28% (the median by which the solid metals' calculated surface energies exceed their liquids' measured surface tensions), and were 0.76 J/m² too high on average, most of all on nitrides, SiC and diamond, and their differences were worse than predicting none (1.04 against 0.54 J/m²). The dipole is unchecked. Where two metals' barriers were calculated to differ by 0.65 eV or more, the measured difference was typically a third of that, so a ranking of metals is the calculation's, and may not hold in real contacts. The 25 electron barriers that were calculated at 0.6 eV or less, with 1.5 eV or more for holes, were 0.5 eV too low on average. About a fifth of the library was added after this comparison: most of its magnets, ordered alloys and semimetals, every crystal of over 24 atoms, and those with Pr, Nd or a noble gas. Eleven electron barriers with those metals, seven of them Cr's, were then 0.77 eV off, or 0.43 without Cr on BN, which was 2.2 eV too low. Three more were stopped unfinished.", "properties": {"electron barrier": {"bar": "missed, with an error in a change of substrate of 0.63 eV, against a bar of 0.40 and 1.31 for predicting no change", "least_change_taken_as_resolved": "0.65 eV"}, "hole barrier": {"bar": "missed, with an error in a change of substrate of 0.80 eV, against a bar of 0.40 and 1.71 for predicting no change", "least_change_taken_as_resolved": "0.8 eV"}}, "failed": {"a barrier's change between two metals on one substrate": "an error of 0.44 eV, against a bar of 0.40 and 0.38 for predicting no change", "work of separation": "an error in a change of 1.04 J/m², against a bar of 0.45 and 0.54 for predicting no change"}}, "known_limit": "Against measurements of liquid metals on crystals with a gap, this method's works of separation did worse than predicting no change. They are those of ideal, clean faces, and can be many times the measured ones, above all on diamond, SiC and nitrides.", "warnings": ["Nothing tests how far the two crystals would react in time, or whether this interface could be grown. Other faces, endings or oxygen contents can give very different values."], "substrate": {"formula": "BaZrO3", "space_group": "Pm-3m", "lattice_lengths_A": [4.195, 4.195, 4.195], "face": "(100)", "cells_in_the_ending": 1, "outer_planes_before_relaxing": "ZrO₂, BaO at 2.1 Å", "on_the_relaxed_bare_face": "each element's outermost atom lies at a depth of 0.0 Å for O, 0.0 Å for Zr and 1.9 Å for Ba", "hse06_gap_eV": 4.68, "r2scan_rvv10_gap_without_spin_orbit_coupling_eV": 3.74, "spin_orbit_coupling_included": true, "bare_ionisation_energy_eV": 6.45, "bare_electron_affinity_eV": 1.77}, "film": {"formula": "NiSb", "space_group": "P6_3/mmc", "lattice_lengths_A": [3.915, 3.915, 5.102], "face": "(10-11)", "cells_in_the_ending": 1, "outer_planes_before_relaxing": "Ni, NiSb at 1.3 Å, Sb at 1.6 Å, Ni at 2.8 Å", "on_the_relaxed_bare_face": "each element's outermost atom lies at a depth of 0.0 Å for Ni and 0.8 Å for Sb", "note": "The lattice lengths are the unstrained crystal's, and the bare levels the strained film's.", "bare_work_function_eV": 4.42}, "fit": "3 cells of NiSb(10-11) on 4 of BaZrO₃(100), with [01-1-1] along [010], in 70.4 Å² and 160 atoms; the film is strained by +1.0% and −3.1% in the plane and +1.1% along its normal", "values": {"electron_barrier_eV": 1.61, "hole_barrier_eV": 3.07, "work_of_separation_J_per_m2": 1.41, "shortest_distance_across_A": 1.91, "interface_dipole_eV": 1.04}, "standard_errors": {}, "definitions": {"electron_barrier_eV": "The substrate's conduction edge less the Fermi level.", "hole_barrier_eV": "The Fermi level less the substrate's valence edge.", "work_of_separation_J_per_m2": "The energy to part the interface into two relaxed slabs, with the film still strained.", "shortest_distance_across_A": "The shortest distance between an atom of the substrate and one of the film.", "interface_dipole_eV": "How far joining raises the film's levels against the substrate's, from where a common vacuum level puts them."}, "search": ["the learned potential PET-MAD, with D3's dispersion, relaxed 32 placings of 4 pairs of endings, and has a work of separation of 1.49 J/m² for this one", "BaZrO₃ ends, before relaxing and in one cell of its face, in ZrO₂, BaO at 2.1 Å", "NiSb ends, before relaxing and in one cell of its face, in Ni, NiSb at 1.3 Å, Sb at 1.6 Å, Ni at 2.8 Å"], "other_endings": ["in the same DFT with BaZrO₃ ending in BaO, ZrO₂ at 2.1 Å, which ranks 0.24 J/m² behind: electron barrier 1.54 eV, hole barrier 3.14 eV, dipole +2.78 eV and work of separation 1.17 J/m², with a bare ionisation energy of 4.78 eV for BaZrO₃ and Ni–O nearest across (its joined cell's furthest atom, of Ni, moved 1.90 Å; less sure, for a rearranged joined cell)", "in the same DFT with NiSb ending in NiSb, Sb at 0.5 Å, Ni at 1.6 Å, NiSb at 2.9 Å, which ranks 0.83 J/m² behind: electron barrier 2.46 eV, hole barrier 2.22 eV, dipole +0.45 eV and work of separation 0.58 J/m², with a bare work function of 4.68 eV for NiSb and Sb–Zr nearest across (its joined cell's furthest atom, of Ni, moved 0.30 Å)"], "bonding": "shortest distance across 1.91 Å (Ni–O, the film's atom first); contacts within 1.17 times their covalent radii and 0.7 Å of both atoms' shortest: Ni–O 5.7 per nm² at 1.91–2.01 Å, Ni–Zr 1.4 per nm² at 2.65 Å, Sb–Zr 4.3 per nm² at 3.11–3.60 Å", "structure": {"cell_A": [[8.389, 0.0, 0.0], [0.0, 8.389, 0.0], [0.0, 0.0, 48.0]], "symbols": "Ba O Zr O O Ba O Zr O O Ba O Zr O O Ba O Zr O O Ba O Zr O O Ba O Zr O O Ba O Zr O O Ba O Zr O O Ba O Zr O O Ba O Zr O O Ba O Zr O O Ba O Zr O O Ba O Zr O O Ba O Zr O O Ba O Zr O O Ba O Zr O O Ba O Zr O O Ba O Zr O O Ba O Zr O O Ba O Zr O O Sb Ni Sb Ni Sb Ni Sb Ni Sb Ni Sb Ni Sb Ni Sb Ni Sb Ni Sb Ni Sb Ni Sb Ni Sb Ni Sb Ni Sb Ni Sb Ni Sb Ni Sb Ni Sb Ni Sb Ni Sb Ni Sb Ni Sb Ni Sb Ni Sb Ni Sb Ni Sb Ni Sb Ni Sb Ni Sb Ni", "substrate_atoms": 100, "positions_from_the_learned_potential_A": [[0.01, 0.0, 7.37], [2.09, 2.09, 7.22], [2.1, 2.1, 9.27], [8.39, 2.09, 9.29], [2.1, 8.39, 9.29], [0.0, 8.39, 11.44], [2.1, 2.1, 11.42], [2.1, 2.1, 13.51], [0.0, 2.1, 13.51], [2.1, 0.0, 13.51], [0.0, 0.0, 15.6], [2.1, 2.1, 15.6], [2.1, 2.1, 17.7], [0.0, 2.1, 17.7], [2.1, 0.0, 17.7], [0.0, 0.0, 19.8], [2.1, 2.1, 19.8], [2.1, 2.1, 21.88], [0.01, 2.07, 21.92], [2.12, 0.0, 21.86], [0.03, 8.36, 23.99], [2.22, 2.03, 24.01], [2.09, 2.2, 26.04], [0.02, 2.15, 25.78], [2.12, 0.04, 26.03], [0.01, 4.2, 7.37], [2.09, 6.29, 7.22], [2.1, 6.29, 9.27], [8.39, 6.29, 9.29], [2.1, 4.19, 9.29], [0.0, 4.19, 11.44], [2.1, 6.29, 11.42], [2.1, 6.29, 13.51], [0.0, 6.29, 13.51], [2.1, 4.19, 13.51], [0.0, 4.19, 15.6], [2.1, 6.29, 15.6], [2.1, 6.29, 17.7], [0.0, 6.29, 17.7], [2.1, 4.19, 17.7], [0.0, 4.19, 19.8], [2.1, 6.29, 19.8], [2.09, 6.3, 21.89], [8.39, 6.32, 21.86], [2.07, 4.2, 21.93], [0.0, 4.23, 23.99], [1.99, 6.4, 24.02], [2.11, 6.28, 26.07], [8.34, 6.25, 26.03], [2.1, 4.23, 25.82], [4.2, 0.0, 7.37], [6.28, 2.09, 7.22], [6.29, 2.1, 9.27], [4.19, 2.09, 9.29], [6.29, 8.39, 9.29], [4.19, 8.39, 11.44], [6.29, 2.1, 11.42], [6.29, 2.1, 13.51], [4.19, 2.1, 13.51], [6.29, 0.0, 13.51], [4.19, 0.0, 15.6], [6.29, 2.1, 15.6], [6.29, 2.1, 17.7], [4.19, 2.1, 17.7], [6.29, 0.0, 17.7], [4.19, 0.0, 19.8], [6.29, 2.1, 19.8], [6.29, 2.1, 21.86], [4.19, 2.11, 21.83], [6.28, 8.38, 21.92], [4.16, 0.0, 23.99], [6.2, 2.19, 23.94], [6.38, 2.01, 25.93], [4.23, 2.25, 26.13], [6.25, 8.37, 25.78], [4.2, 4.2, 7.37], [6.28, 6.29, 7.22], [6.29, 6.29, 9.27], [4.19, 6.29, 9.29], [6.29, 4.19, 9.29], [4.19, 4.19, 11.44], [6.29, 6.29, 11.42], [6.29, 6.29, 13.51], [4.19, 6.29, 13.51], [6.29, 4.19, 13.51], [4.19, 4.19, 15.6], [6.29, 6.29, 15.6], [6.29, 6.29, 17.7], [4.19, 6.29, 17.7], [6.29, 4.19, 17.7], [4.19, 4.19, 19.8], [6.29, 6.29, 19.8], [6.29, 6.29, 21.88], [4.19, 6.28, 21.93], [6.32, 4.2, 21.83], [4.2, 4.19, 24.0], [6.36, 6.17, 24.01], [6.19, 6.3, 26.04], [4.16, 6.3, 25.82], [6.12, 4.15, 26.12], [0.13, 5.45, 40.78], [3.19, 2.39, 40.31], [0.71, 2.08, 40.32], [7.5, 3.68, 39.08], [3.1, 2.49, 37.85], [0.56, 2.23, 37.67], [0.79, 4.79, 37.47], [2.01, 0.78, 36.23], [0.41, 2.38, 35.05], [0.66, 4.93, 34.82], [3.7, 1.88, 34.59], [2.11, 3.47, 33.4], [0.51, 5.04, 32.18], [3.56, 2.02, 31.94], [1.02, 1.78, 31.79], [7.79, 3.32, 30.56], [3.48, 2.11, 29.24], [0.95, 1.93, 29.2], [1.2, 4.4, 28.94], [2.28, 0.22, 27.92], [2.93, 8.25, 40.78], [5.99, 5.19, 40.31], [3.5, 4.88, 40.32], [1.91, 6.47, 39.08], [5.9, 5.28, 37.85], [3.36, 5.03, 37.67], [3.59, 7.59, 37.47], [4.8, 3.58, 36.23], [3.21, 5.17, 35.05], [3.45, 7.72, 34.82], [6.5, 4.68, 34.59], [4.91, 6.27, 33.4], [3.34, 7.87, 32.18], [6.36, 4.82, 31.94], [3.81, 4.57, 31.81], [2.22, 6.16, 30.61], [6.27, 4.89, 29.24], [3.69, 4.69, 29.32], [3.98, 7.18, 28.94], [4.94, 3.44, 27.59], [5.72, 2.66, 40.78], [0.39, 7.99, 40.31], [6.3, 7.68, 40.32], [4.71, 0.88, 39.08], [0.3, 8.08, 37.85], [6.15, 7.82, 37.67], [6.38, 2.0, 37.47], [7.6, 6.38, 36.23], [6.0, 7.97, 35.05], [6.25, 2.13, 34.82], [0.9, 7.48, 34.59], [7.71, 0.68, 33.4], [6.1, 2.27, 32.21], [0.77, 7.61, 32.01], [6.6, 7.37, 31.78], [5.05, 0.59, 30.55], [0.56, 7.82, 29.47], [6.45, 7.43, 29.19], [6.75, 1.63, 28.92], [8.16, 6.09, 27.92]], "relaxed_positions_A": [[0.01, 0.0, 7.37], [2.09, 2.09, 7.22], [2.1, 2.1, 9.27], [8.39, 2.09, 9.29], [2.1, 8.39, 9.29], [0.0, 8.39, 11.44], [2.1, 2.1, 11.42], [2.1, 2.1, 13.51], [0.0, 2.1, 13.51], [2.1, 0.0, 13.51], [0.0, 0.0, 15.6], [2.1, 2.1, 15.6], [2.1, 2.1, 17.7], [0.0, 2.1, 17.7], [2.1, 0.0, 17.7], [0.0, 0.0, 19.8], [2.1, 2.1, 19.8], [2.1, 2.1, 21.89], [0.0, 2.08, 21.92], [2.1, 0.0, 21.85], [0.03, 8.36, 24.01], [2.22, 2.02, 24.0], [2.08, 2.2, 26.02], [0.01, 2.15, 25.79], [2.12, 0.05, 26.05], [0.01, 4.2, 7.37], [2.09, 6.29, 7.22], [2.1, 6.29, 9.27], [8.39, 6.29, 9.29], [2.1, 4.19, 9.29], [0.0, 4.19, 11.44], [2.1, 6.29, 11.42], [2.1, 6.29, 13.51], [0.0, 6.29, 13.51], [2.1, 4.19, 13.51], [0.0, 4.19, 15.6], [2.1, 6.29, 15.6], [2.1, 6.29, 17.7], [0.0, 6.29, 17.7], [2.1, 4.19, 17.7], [0.0, 4.19, 19.8], [2.1, 6.29, 19.8], [2.09, 6.3, 21.89], [8.38, 6.31, 21.85], [2.07, 4.2, 21.93], [-0.01, 4.24, 24.0], [1.97, 6.41, 24.02], [2.1, 6.28, 26.07], [8.34, 6.26, 26.05], [2.09, 4.24, 25.81], [4.2, 0.0, 7.37], [6.28, 2.09, 7.22], [6.29, 2.1, 9.27], [4.19, 2.09, 9.29], [6.29, 8.39, 9.29], [4.19, 8.39, 11.44], [6.29, 2.1, 11.42], [6.29, 2.1, 13.51], [4.19, 2.1, 13.51], [6.29, 0.0, 13.51], [4.19, 0.0, 15.6], [6.29, 2.1, 15.6], [6.29, 2.1, 17.7], [4.19, 2.1, 17.7], [6.29, 0.0, 17.7], [4.19, 0.0, 19.8], [6.29, 2.1, 19.8], [6.29, 2.1, 21.87], [4.19, 2.11, 21.82], [6.28, 8.39, 21.93], [4.15, 0.01, 24.0], [6.19, 2.2, 23.95], [6.38, 2.01, 25.93], [4.22, 2.27, 26.13], [6.24, 8.37, 25.79], [4.2, 4.2, 7.37], [6.28, 6.29, 7.22], [6.29, 6.29, 9.27], [4.19, 6.29, 9.29], [6.29, 4.19, 9.29], [4.19, 4.19, 11.44], [6.29, 6.29, 11.42], [6.29, 6.29, 13.51], [4.19, 6.29, 13.51], [6.29, 4.19, 13.51], [4.19, 4.19, 15.6], [6.29, 6.29, 15.6], [6.29, 6.29, 17.7], [4.19, 6.29, 17.7], [6.29, 4.19, 17.7], [4.19, 4.19, 19.8], [6.29, 6.29, 19.8], [6.29, 6.29, 21.89], [4.19, 6.29, 21.93], [6.31, 4.2, 21.82], [4.2, 4.19, 24.0], [6.37, 6.16, 24.0], [6.18, 6.31, 26.02], [4.15, 6.31, 25.81], [6.11, 4.16, 26.13], [0.13, 5.46, 40.85], [3.19, 2.4, 40.38], [0.7, 2.08, 40.4], [7.5, 3.68, 39.16], [3.1, 2.49, 37.92], [0.56, 2.23, 37.74], [0.79, 4.8, 37.55], [2.0, 0.78, 36.3], [0.41, 2.38, 35.12], [0.65, 4.93, 34.89], [3.7, 1.89, 34.66], [2.11, 3.47, 33.47], [0.52, 5.03, 32.23], [3.57, 2.02, 31.97], [1.02, 1.78, 31.85], [7.81, 3.31, 30.6], [3.52, 2.1, 29.26], [0.99, 1.89, 29.29], [1.23, 4.38, 28.99], [2.34, 0.25, 27.94], [2.92, 8.25, 40.85], [5.98, 5.19, 40.38], [3.5, 4.88, 40.4], [1.91, 6.48, 39.16], [5.89, 5.28, 37.92], [3.36, 5.03, 37.74], [3.58, 7.59, 37.55], [4.8, 3.58, 36.3], [3.2, 5.18, 35.12], [3.45, 7.73, 34.89], [6.49, 4.68, 34.66], [4.91, 6.27, 33.47], [3.35, 7.86, 32.23], [6.36, 4.81, 31.97], [3.81, 4.57, 31.89], [2.25, 6.13, 30.68], [6.28, 4.86, 29.26], [3.73, 4.65, 29.39], [4.0, 7.15, 28.99], [4.91, 3.47, 27.58], [5.72, 2.66, 40.85], [0.39, 7.99, 40.38], [6.3, 7.68, 40.4], [4.7, 0.88, 39.16], [0.3, 8.08, 37.92], [6.15, 7.82, 37.74], [6.38, 2.0, 37.55], [7.6, 6.38, 36.3], [6.0, 7.97, 35.12], [6.25, 2.13, 34.89], [0.9, 7.48, 34.66], [7.7, 0.68, 33.47], [6.12, 2.26, 32.25], [0.78, 7.6, 32.06], [6.61, 7.36, 31.85], [5.07, 0.57, 30.6], [0.62, 7.76, 29.46], [6.49, 7.39, 29.29], [6.81, 1.57, 28.98], [8.14, 6.04, 27.94]], "largest_force_eV_per_A": 0.021}, "run_times": ["structure search with the learned potential PET-MAD and D3 (160 atoms): 342 s on 16 vCPUs (AMD EPYC).", "r²SCAN+rVV10 potentials and edges of a bulk crystal in our DFT code (5 atoms): 5 s on 16 vCPUs (AMD EPYC).", "HSE06 band edges of a bulk crystal in our DFT code (5 atoms): 5 s on 16 vCPUs (AMD EPYC).", "r²SCAN+rVV10 relaxation of a slab in our DFT code, 7 runs (60 to 160 atoms): 38 to 537 s each on 16 vCPUs (AMD EPYC, Intel Xeon).", "r²SCAN+rVV10 single point of a slab in our DFT code, 7 runs (60 to 160 atoms): 77 to 612 s each on 16 vCPUs (Intel Xeon)."]}